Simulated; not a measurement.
{"formula": "Rb2PaAt6", "space_group": "Fm-3m", "property": "orbital make-up of the electronic states", "method": {"name": "r²SCAN+rVV10, with Löwdin's projections of the states", "program": "our DFT code", "known_error": "In our tests on 61 crystals, our DFT code and VASP agreed within 0.05 eV on a centre and 1 point on a share nine times in ten, but another choice of orbitals often changes a share by 10 to 60% of itself, and typically moves a centre by 0.1 eV, or by 0.3 for an early metal's d and 0.7 for a metal's p."}, "notes": ["Our DFT code projects the states on free atoms' orbitals, made orthogonal by Löwdin's method, and our own script averages over energy, so counts and shares are approximate.", "A shell's centre is the mean energy of the middle 80% of its filled states, over all its element's atoms, and its marks are the means around their 10% and 90% points. Its count includes its share of the bonds, so a formally empty shell has one too.", "Energies are from the valence-band top, and states are counted down to −12 eV, or −17 for Rb 4p, Pa 6d and At 6p. A shell may have gaps between its marks, so its centre is a mean and needn't be a level. Weight in a distant band can pull a mark far out, and the centre too.", "In reality the 5f states of Pa are much changed by spin–orbit coupling and by correlation, which are left out, so their figures are only a rough guide.", "The shares of the highest filled and the lowest empty state are means over any states that are degenerate with them. Those within 0.3 eV can differ, since a flatter band nearby can outweigh that state.", "The rest of the states lies in shells that aren't named, such as most elements' outer s, or in no orbital, as between the atoms. Most metals' empty p shells aren't projected on, so their neighbours' counts and shares take in part of that weight.", "The d shell of Pa is wide enough to take in part of the neighbours' states, so its weight in the filled states can be too high.", "These states are calculated without spin–orbit coupling, which would split At 6p and Rb 4p.", "The remaining notes are on the crystal's structure and ground state.", "Nearly all the compounds of At from which the hull is built are copies of like elements' compounds, so a missing competing phase is likelier than usual.", "Few compounds of Pa have been made, so a missing competing phase is likelier than usual.", "Spin–orbit coupling, left out unless a result names it, is strong in At. In our r²SCAN tests it raised four astatides' formation energies by 0.2 eV per At atom, lowered KAtF₄'s by as much, and narrowed the astatides' gaps by up to 0.9 eV.", "A partly filled 5f shell has several states in r²SCAN, and a calculation can end in one that is up to 0.1 eV per atom above the lowest, with another gap and another ranking of the magnetic orders.", "With moments on an open 5f shell, the gap in r²SCAN+rVV10 was typically one to two thirds of HSE06's in our tests, both without spin–orbit coupling, which may narrow them.", "With spin–orbit coupling a gap in r²SCAN+rVV10 is usually too narrow, so it needn't be nearer the real one than the gap without.", "r²SCAN+rVV10 can choose the wrong magnetic order, or give one to a crystal that really has none."], "caution": "The crystal's structure or ground state is in some doubt; see the notes after the results.", "values": {"filled_shells": {"Rb 4p": {"electrons_per_atom": 6.0, "centre_eV": -11.99, "lower_mark_eV": -12.0, "upper_mark_eV": -12.0}, "Pa 6d": {"electrons_per_atom": 2.5, "centre_eV": -3.77, "lower_mark_eV": -12.6, "upper_mark_eV": -2.2}, "Pa 5f": {"electrons_per_atom": 1.9, "centre_eV": -0.78, "lower_mark_eV": -2.3, "upper_mark_eV": 0.0}, "At 6p": {"electrons_per_atom": 5.3, "centre_eV": -2.48, "lower_mark_eV": -3.6, "upper_mark_eV": -1.5}}, "shares_within_0.3_eV_of_the_valence_band_top_percent": {"Pa 5f": 100}, "shares_within_0.3_eV_of_the_conduction_band_bottom_percent": {"Pa 5f": 85, "At 6p": 12, "Pa 6d": 1, "the rest": 2}, "shares_of_the_highest_filled_state_percent": {"Pa 5f": 100}, "shares_of_the_lowest_empty_state_percent": {"Pa 5f": 89, "At 6p": 8, "the rest": 3}}, "structure": {"cell": {"a": 12.08}, "sites": [["Rb", "8c", 0.25, 0.25, 0.25], ["Pa", "4a", 0, 0, 0], ["At", "24e", 0.2574, 0, 0]], "relaxed_in": "r²SCAN+rVV10", "starting_structure": "a guess, made by putting other elements into another crystal's structure, with its cell estimated from like compounds, by learned potentials and a fit to DFT's volumes"}, "ground_state": {"method": "r²SCAN+rVV10", "program": "our DFT code", "energy_above_hull_meV_per_atom": 0, "magnetic_order": "antiferromagnetic"}, "notes_on_the_results": {"notes": ["The highest energy at which Rb 4p holds most of the states is −11.97 eV, and the next band begins 7.40 eV above that.", "The remaining notes are on the crystal's structure and ground state.", "The ground state's moments on protactinium are the spins alone, without the orbital moments that spin–orbit coupling brings. The real moments on protactinium, and their order, may be quite different, or they may vanish.", "The spins lie 8.5 Å or more apart and hardly couple, so they would be paramagnetic at all but the lowest temperatures.", "The ground state's band edges weren't searched for again with spin–orbit coupling, so its gap with that may be too wide."]}, "run_times": {"this_property": ["Our DFT code, r²SCAN+rVV10 single point with density of states (18 atoms, 3×3×3 k-mesh, 245-point k-mesh for the density of states, spin-polarised): 4.4 min on 16 vCPUs (Intel Xeon)."]}}